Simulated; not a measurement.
{"reaction": "AlHCl2 + BH3 → AlH2Cl + BH2Cl", "what": "Exchange of ligands in the gas: Cl on Al changes places with H on the B of BH3.", "about": "One reaction of two uncharged molecules in the gas. The first is a precursor for atomic layer or chemical vapour deposition, a fragment of one or the product of its earlier exchanges, and the other a co-reactant, etchant, by-product or radical that it may meet. Such reactions run where doses overlap, and are only analogues of those on a surface. The reaction was listed by rule, so the same pair may react faster in another way, and its molecules may never have been made. Each is taken as a monomer, though some, such as BH3 and many of Al's, dimerise. Formulas show which atoms are joined, and no multiple bonds.", "method": {"program": "PySCF 2.15.1, in Gaussian basis sets with density fitting. Elements beyond Kr have scalar-relativistic core potentials, and lighter ones no relativity.", "search": "The learned potential OrbMol-v2 searched each molecule's shapes, conformers and spins. It sought the path from random guesses with the bonds half made, and by drawing the free molecules together, and followed each saddle down on both sides. Isomers of one complex are taken to interconvert freely.", "structures": "The lowest few forms of each molecule and the lowest path's saddles were relaxed in ωB97X-D3(BJ), in def2-TZVP with def2-SVP on C and H. So were that path's intermediates, and the reactants' complex and the deepest one where the potential binds them by over 34 kJ/mol, in one whole spin. That functional also gave the harmonic vibrations (by finite differences), the dipoles, the Mayer bond orders and the Hirshfeld charges, whose free atoms are spherical, spin-restricted Hartree–Fock ones.", "energies": "Single points on those structures in def2-TZVPD, with no counterpoise correction. ωB97M-V is the main method, and each molecule has the spin that is lowest in it. Open shells are unrestricted, and so is a singlet saddle, pair's complex or molecule with a partly filled d shell, where ωB97X-D3(BJ) finds that lower. Those states were tested for stability only in that functional, from which the others start. The d⁰ molecules of Cr, Ru and Os were tested too, unless a doubt says otherwise, but are taken as open shells only where all four functionals prefer that by 8 kJ/mol or more, since exact exchange favours it. Other singlet molecules are restricted and untested. r²SCAN has no exact exchange, and usually puts barriers too low. Spin–orbit coupling is left out, but for the levels of free O, OH and halogen atoms, which are from separate first-order PBE0 runs in our DFT code.", "CCSD(T)": "On restricted Hartree–Fock orbitals with a frozen core, in def2-TZVPP, plus MP2's change on going to def2-QZVPP. It isn't extrapolated to a complete basis. Transition metals' outer s and p shells, and the d shells of Ga to Br and In to I, are correlated in these valence bases with no counterpoise correction, which overbinds their saddles and complexes (by up to 26 kJ/mol, or 39%, in a few tests in MP2).", "thermal_terms": "Ideal gases at 1 bar, of rigid rotors with unscaled harmonic vibrations, each in one conformer. The entropy of modes under about 100 cm⁻¹ is damped by Grimme's formula. All the methods share these terms.", "rates": "Transition-state theory from the free reactants over each saddle, with Eckart's tunnelling. That is in series with their meeting, as hard spheres 5 Å across, and with the products' parting, by detailed balance with such a meeting (or for a single product, with its falling apart at kT/h). They're forward rates, in the limit of high pressure, with any complex in a steady state. An error of 10 kJ/mol changes one eightfold at 300 °C. The shared entropies' error can be tenfold too, and isn't in the spread."}, "known_errors": ["Against measurements on small molecules, ωB97M-V missed three of our five marks. Its reaction enthalpies are off by 7 kJ/mol on average (8%) in 27 cases with no transition metal, which passed, and by 20 (24%) in 14 with one, which missed. Its 16 rates of abstraction are off threefold on average, which passed. Its 12 other rates are off twentyfold, and their changes between like cases by 106%, which missed. The worst are its only two of transition metals: Ti(NMe2)4 with NH3 is ten million times too slow, for no known reason, and Fe(CO)4 with H2, which changes spin, 20,000 times too fast. Its 20 activation energies are off by 7 kJ/mol (42%), which missed. In that order CCSD(T), which lacks that Ti case, is off by 6%, 16%, elevenfold, eightfold and 21%. Four more cases have no calculated rate. Nearly all the rates are of silanes and germanes, and none is of Mo, W, Ru, Rh or Ir, nor of an exchange between centres, a silylation, an addition to an oxo or a transfer of O.", "In 47 random cases with a rate, most of them small, a separate search from other random starts gave one over ten times higher in 1 (2%), by 300,000 times, and over ten times lower in 2.", "DFT refines only the potential's lowest saddle for a stage, unless that fails. "], "molecules": {"AlHCl2": {"spin": "singlet", "reacting_bonds": ["Al–Cl 2.08 Å, order 1.23"], "charges_e": ["Al +0.54"], "dipole_D": 1.08, "symmetry_number": 2}, "BH3": {"spin": "singlet", "reacting_bonds": ["B–H 1.20 Å, order 0.98"], "charges_e": ["B +0.18"], "dipole_D": 0.0, "symmetry_number": 6}, "AlH2Cl": {"spin": "singlet", "reacting_bonds": ["Al–H 1.57 Å, order 0.95"], "charges_e": ["Al +0.52"], "dipole_D": 1.3, "symmetry_number": 2}, "BH2Cl": {"spin": "singlet", "reacting_bonds": ["B–Cl 1.74 Å, order 1.32"], "charges_e": ["B +0.17"], "dipole_D": 0.64, "symmetry_number": 2}}, "reaction_enthalpy_at_298_K_kJ_mol": {"ωB97M-V": 57.9, "PW6B95-D3(BJ)": 55.2, "PBE0-D3(BJ)": 54.0, "r²SCAN-D4": 58.1, "CCSD(T)": 60.4, "range": "6.4 kJ/mol, 11% of their mean size", "signs": "agree"}, "of_which_zero_point_kJ_mol": -1.2, "reaction_entropy_at_298_K_J_mol_K": 10.8, "ωB97M-V_reaction_free_energy_at_1_bar_kJ_mol": {"100 °C": 53.9, "200 °C": 52.9, "300 °C": 51.9, "400 °C": 50.9}, "paths": [{"whole_spin": "singlet", "tries": 64, "path": "The lowest found. A lower one may exist.", "stages": [{"no_barrier": "On the potential the free reactants can fall together into the products' complex with no barrier. ωB97X-D3(BJ) single points at 23 places on that approach, from +0 to -96 kJ/mol over those molecules in their lowest spins, show none over 4 kJ/mol, though one between two of them wouldn't show, and that functional and basis tend to bind more than ωB97M-V does."}], "lowest_complexes_found": [{"what": "the reactants' complex", "enthalpy_over_the_free_reactants_at_298_K_kJ_mol": {"ωB97M-V": -145.7, "PW6B95-D3(BJ)": -157.8, "PBE0-D3(BJ)": -166.1, "r²SCAN-D4": -167.3, "range": "21.6 kJ/mol, 14% of their mean size", "signs": "agree"}, "entropy_at_298_K_J_mol_K": -144.2, "parting": ["Al–Cl 2.07 Å, order 1.26", "B–H 1.29 Å, order 0.50"], "forming": ["Al–H 1.73 Å, order 0.45", "B–Cl 3.62 Å, order 0.00"], "other_bonds_between_the_two": ["Al–B 2.13 Å, order 0.42", "H–B 1.29 Å, order 0.51"], "charge_on_the_first_reactants_atoms_e": 0.15}]}], "rates": {"no_saddle": "The methods enter only by the reaction's free energy, so their agreement says nothing of the rate's error.", "°C": [100, 200, 300, 400], "log10_rate_constant_cm3_per_molecule_and_s": {"ωB97M-V": [-16.9, -15.2, -14.0, -13.2], "PW6B95-D3(BJ)": [-16.5, -14.9, -13.8, -13.0], "PBE0-D3(BJ)": [-16.4, -14.7, -13.7, -12.9], "r²SCAN-D4": [-16.9, -15.2, -14.0, -13.2], "CCSD(T)": [-17.3, -15.4, -14.2, -13.4], "range": [0.9, 0.7, 0.5, 0.5]}, "ωB97M-V_log10_chance_per_collision": [-7.7, -6.0, -4.9, -4.1], "ωB97M-V_limited_at_300_°C_by": "the products' parting, so this is only a ceiling, and the need to line up can make the real rate far lower"}, "doubts": ["Some of these results are doubtful; see the notes after them."], "notes_on_the_results": {"doubts": ["At 100 °C and 1 bar a complex's free energy in ωB97M-V is 92 kJ/mol under both the free reactants' and the products'. So once collisions have cooled it the pair can be held there, and the products may come far more slowly than this rate, which counts only free reactants."]}, "run_times": ["search over shapes, conformers and spins, with the learned potential OrbMol-v2, 4 runs (4 atoms): 12 to 14 s each on 4 vCPUs (AMD EPYC, Intel Xeon).", "ωB97X-D3(BJ) relaxations and vibrations, and single points in four functionals, in PySCF, 4 runs (4 atoms): 14 to 53 s each on 4 vCPUs (AMD EPYC).", "search for a reaction's path, with the learned potential OrbMol-v2 (8 atoms): 161 s on 16 vCPUs (AMD EPYC).", "ωB97X-D3(BJ) single points along a path, in PySCF (8 atoms): 115 s on 8 vCPUs (AMD EPYC).", "ωB97X-D3(BJ) relaxation of a complex, its vibrations, and single points in four functionals, in PySCF (8 atoms): 152 s on 8 vCPUs (AMD EPYC).", "CCSD(T) in a triple-zeta basis, and MP2 in that and a quadruple-zeta one, in PySCF, 4 runs (4 atoms): 5 to 42 s each on 4 vCPUs (AMD EPYC)."]}